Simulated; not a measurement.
{"formula": "Pd8As", "space_group": "I4/mmm", "property": "Bader charges", "method": {"name": "r²SCAN, with Bader's analysis of the density", "program": "our DFT code", "known_error": "In our tests on over 100 crystals, our DFT code's and VASP's mean charges of an element differed by 0.01 e in the median, and by about 0.3 e at most, in perchlorates, where our DFT code's match a calculation with all the electrons."}, "notes": ["A Bader charge is not an oxidation state: in a salt it's usually smaller, and in an alloy it also counts how the atoms share the space.", "Our own script averages the atoms' charges, and gives any maximum of the density on a bond between two like atoms of a non-metal or metalloid to those atoms.", "Electrons between the atoms, as in an electride, count as an atom's unless the density has a maximum there."], "structure": {"cell": {"a": 8.219, "c": 3.98}, "sites": [["Pd", "8h", 0.3345, 0.3345, 0], ["Pd", "8i", 0.3305, 0, 0], ["As", "2a", 0, 0, 0]], "relaxed_in": "r²SCAN", "starting_structure": "a guess, made by putting other elements into a known structure and scaling its cell"}, "values": {"mean_charges_e": {"Pd": -0.03, "As": 0.22}, "mean_basin_volumes_Å3": {"Pd": 14.9, "As": 14.9}}, "ground_state": {"method": "r²SCAN", "program": "our DFT code", "energy_above_hull_meV_per_atom": 69, "magnetic_order": "none"}, "run_times": {"this_property": ["Our DFT code, r²SCAN single point with Bader charges (9 atoms, 648 k-points): 21 s on 4 vCPUs (AMD EPYC)."]}}